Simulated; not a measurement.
{"series": "Diffusion of N along the Σ9 (114)[1-10] symmetric tilt boundary of metals", "what_changes": "the host", "about": "These values are gathered from the members' own records, and the series may have further members that aren't given here. A pair of members is compared in the methods that have both. The methods disagree on it if two put it in opposite orders, each by more than any stated margin, and it's otherwise too close to tell if one is within that margin. Signs are counted likewise. A percentage is null where the mean size is within the margin. Agreement between methods doesn't show that they're right.", "quantities": [{"quantity": "activation energy in the easiest direction, in eV", "methods_and_checks": ["r²SCAN forms and saddles in the DFT code, from a learned potential's search, with the other methods as single points on those structures, scaled to their own lattices. They're at 0 K, with one defect in a small periodic cell. Each activation energy counts from the lowest state in its own cell, so a boundary that binds the mover can have a higher one than the crystal and still carry more. H, B, C, N and O were made to travel only as interstitials. This sort missed its lab check, of activation energies in metals. Differences between guests in one metal were off by 0.41 eV, or 148% of their measured size. Differences between metals' self-diffusion were off by 0.50 eV, or 54% of their measured size. Most guests' measurements are of the triple product, which includes segregation, and were compared with the route's top over the guest in the perfect crystal. The median of three of our higher-energy boundaries stood for a polycrystal. Each was taken in its easiest direction, though a real polycrystal needs the harder ones too."], "members": [{"member": "Cu (fcc)", "r²SCAN": 0.72, "PBEsol": 0.72, "RPBE": 0.63}, {"member": "Mo (bcc)", "r²SCAN": 1.31, "PBEsol": 1.41, "RPBE": 1.16}, {"member": "Rh (fcc)", "r²SCAN": 1.08, "PBEsol": 1.03, "RPBE": 0.97}, {"member": "Ta (bcc)", "r²SCAN": 2.01, "PBEsol": 2.02, "RPBE": 1.81}, {"member": "W (bcc)", "r²SCAN": 0.94, "PBEsol": 1.01, "RPBE": 0.89}, {"member": "Ir (fcc)", "r²SCAN": 0.93, "PBEsol": 0.84, "RPBE": 0.79}], "agreement": {"margin": 0.05, "all methods": {"on_each_member's_sign": {"agree": 6, "disagree": 0}, "on_each_pair's_order": {"agree": 13, "disagree": 0, "too_close_to_tell": 2}}, "PBEsol against r²SCAN": {"on_each_member's_sign": {"agree": 6, "disagree": 0}, "on_each_pair's_order": {"agree": 13, "disagree": 0, "too_close_to_tell": 2}, "mean_difference": 0.00667, "mean_absolute_difference_as_percent_of_the_mean_size": 4.6, "mean_absolute_difference_in_changes_between_members_as_percent_of_their_mean_size": 17.1}, "RPBE against r²SCAN": {"on_each_member's_sign": {"agree": 6, "disagree": 0}, "on_each_pair's_order": {"agree": 14, "disagree": 0, "too_close_to_tell": 1}, "mean_difference": -0.123, "mean_absolute_difference_as_percent_of_the_mean_size": 10.6, "mean_absolute_difference_in_changes_between_members_as_percent_of_their_mean_size": 12.4}}}, {"quantity": "segregation energy of the lowest state, in eV (negative where it's bound)", "methods_and_checks": ["r²SCAN forms and saddles in the DFT code, from a learned potential's search, with the other methods as single points on those structures, scaled to their own lattices. They're at 0 K, with one defect in a small periodic cell. Each activation energy counts from the lowest state in its own cell, so a boundary that binds the mover can have a higher one than the crystal and still carry more. H, B, C, N and O were made to travel only as interstitials. This sort missed its lab check, of activation energies in metals. Differences between guests in one metal were off by 0.41 eV, or 148% of their measured size. Differences between metals' self-diffusion were off by 0.50 eV, or 54% of their measured size. Most guests' measurements are of the triple product, which includes segregation, and were compared with the route's top over the guest in the perfect crystal. The median of three of our higher-energy boundaries stood for a polycrystal. Each was taken in its easiest direction, though a real polycrystal needs the harder ones too."], "members": [{"member": "Cu (fcc)", "r²SCAN": -0.54, "PBEsol": -0.53, "RPBE": -0.41}, {"member": "Mo (bcc)", "r²SCAN": -2.25, "PBEsol": -2.26, "RPBE": -2.03}, {"member": "Rh (fcc)", "r²SCAN": -1.24, "PBEsol": -1.08, "RPBE": -1.08}, {"member": "Ta (bcc)", "r²SCAN": -0.5, "PBEsol": -0.56, "RPBE": -0.49}, {"member": "W (bcc)", "r²SCAN": -2.62, "PBEsol": -2.53, "RPBE": -2.43}, {"member": "Ir (fcc)", "r²SCAN": -1.54, "PBEsol": -1.75, "RPBE": -1.44}], "agreement": {"margin": 0.05, "all methods": {"on_each_member's_sign": {"agree": 6, "disagree": 0}, "on_each_pair's_order": {"agree": 14, "disagree": 0, "too_close_to_tell": 1}}, "PBEsol against r²SCAN": {"on_each_member's_sign": {"agree": 6, "disagree": 0}, "on_each_pair's_order": {"agree": 14, "disagree": 0, "too_close_to_tell": 1}, "mean_difference": -0.00333, "mean_absolute_difference_as_percent_of_the_mean_size": 6.2, "mean_absolute_difference_in_changes_between_members_as_percent_of_their_mean_size": 14.5}, "RPBE against r²SCAN": {"on_each_member's_sign": {"agree": 6, "disagree": 0}, "on_each_pair's_order": {"agree": 14, "disagree": 0, "too_close_to_tell": 1}, "mean_difference": 0.135, "mean_absolute_difference_as_percent_of_the_mean_size": 9.3, "mean_absolute_difference_in_changes_between_members_as_percent_of_their_mean_size": 8.4}}}, {"quantity": "activation energy in the easiest direction less the perfect crystal's, in eV", "methods_and_checks": ["r²SCAN forms and saddles in the DFT code, from a learned potential's search, with the other methods as single points on those structures, scaled to their own lattices. They're at 0 K, with one defect in a small periodic cell. Each activation energy counts from the lowest state in its own cell, so a boundary that binds the mover can have a higher one than the crystal and still carry more. H, B, C, N and O were made to travel only as interstitials. This sort missed its lab check, of activation energies in metals. Differences between guests in one metal were off by 0.41 eV, or 148% of their measured size. Differences between metals' self-diffusion were off by 0.50 eV, or 54% of their measured size. Most guests' measurements are of the triple product, which includes segregation, and were compared with the route's top over the guest in the perfect crystal. The median of three of our higher-energy boundaries stood for a polycrystal. Each was taken in its easiest direction, though a real polycrystal needs the harder ones too."], "members": [{"member": "Cu (fcc)", "r²SCAN": -0.36, "PBEsol": -0.36, "RPBE": -0.24}, {"member": "Mo (bcc)", "r²SCAN": 0.52, "PBEsol": 0.62, "RPBE": 0.48}, {"member": "Rh (fcc)", "r²SCAN": -0.16, "PBEsol": -0.37, "RPBE": -0.17}, {"member": "Ta (bcc)", "r²SCAN": 0.46, "PBEsol": 0.47, "RPBE": 0.42}, {"member": "W (bcc)", "r²SCAN": 0.12, "PBEsol": 0.25, "RPBE": 0.21}, {"member": "Ir (fcc)", "r²SCAN": -1.33, "PBEsol": -1.26, "RPBE": -1.22}], "agreement": {"margin": 0.05, "all methods": {"on_each_member's_sign": {"agree": 6, "disagree": 0}, "on_each_pair's_order": {"agree": 14, "disagree": 0, "too_close_to_tell": 1}}, "PBEsol against r²SCAN": {"on_each_member's_sign": {"agree": 6, "disagree": 0}, "on_each_pair's_order": {"agree": 14, "disagree": 0, "too_close_to_tell": 1}, "mean_difference": 0.0167, "mean_absolute_difference_as_percent_of_the_mean_size": 17.6, "mean_absolute_difference_in_changes_between_members_as_percent_of_their_mean_size": 17.2}, "RPBE against r²SCAN": {"on_each_member's_sign": {"agree": 6, "disagree": 0}, "on_each_pair's_order": {"agree": 15, "disagree": 0}, "mean_difference": 0.0383, "mean_absolute_difference_as_percent_of_the_mean_size": 13.9, "mean_absolute_difference_in_changes_between_members_as_percent_of_their_mean_size": 11.3}}}, {"quantity": "activation energy of that mover's dilute flux in the easiest direction less the perfect crystal's, in eV (with the segregation energy counted)", "methods_and_checks": ["r²SCAN forms and saddles in the DFT code, from a learned potential's search, with the other methods as single points on those structures, scaled to their own lattices. They're at 0 K, with one defect in a small periodic cell. Each activation energy counts from the lowest state in its own cell, so a boundary that binds the mover can have a higher one than the crystal and still carry more. H, B, C, N and O were made to travel only as interstitials. This sort missed its lab check, of activation energies in metals. Differences between guests in one metal were off by 0.41 eV, or 148% of their measured size. Differences between metals' self-diffusion were off by 0.50 eV, or 54% of their measured size. Most guests' measurements are of the triple product, which includes segregation, and were compared with the route's top over the guest in the perfect crystal. The median of three of our higher-energy boundaries stood for a polycrystal. Each was taken in its easiest direction, though a real polycrystal needs the harder ones too."], "members": [{"member": "Cu (fcc)", "r²SCAN": -0.9, "PBEsol": -0.9, "RPBE": -0.65}, {"member": "Mo (bcc)", "r²SCAN": -1.73, "PBEsol": -1.64, "RPBE": -1.55}, {"member": "Rh (fcc)", "r²SCAN": -1.4, "PBEsol": -1.45, "RPBE": -1.25}, {"member": "Ta (bcc)", "r²SCAN": -0.03, "PBEsol": -0.09, "RPBE": -0.08}, {"member": "W (bcc)", "r²SCAN": -2.5, "PBEsol": -2.28, "RPBE": -2.22}, {"member": "Ir (fcc)", "r²SCAN": -2.87, "PBEsol": -3.01, "RPBE": -2.66}], "agreement": {"margin": 0.05, "all methods": {"on_each_member's_sign": {"agree": 5, "disagree": 0, "too_close_to_tell": 1}, "on_each_pair's_order": {"agree": 15, "disagree": 0}}, "PBEsol against r²SCAN": {"on_each_member's_sign": {"agree": 5, "disagree": 0, "too_close_to_tell": 1}, "on_each_pair's_order": {"agree": 15, "disagree": 0}, "mean_difference": 0.01, "mean_absolute_difference_as_percent_of_the_mean_size": 5.9, "mean_absolute_difference_in_changes_between_members_as_percent_of_their_mean_size": 11.9}, "RPBE against r²SCAN": {"on_each_member's_sign": {"agree": 5, "disagree": 0, "too_close_to_tell": 1}, "on_each_pair's_order": {"agree": 15, "disagree": 0}, "mean_difference": 0.17, "mean_absolute_difference_as_percent_of_the_mean_size": 11.9, "mean_absolute_difference_in_changes_between_members_as_percent_of_their_mean_size": 10.2}}}]}